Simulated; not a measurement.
{"property": "nucleation of a metal on a surface: a small cluster, flat against heaped", "metal": "Ni", "atoms": 4, "substrate": "monolayer MoSe₂", "series": ["Ni clusters on monolayer MoSe₂, by the number of atoms", "Clusters of 4 atoms on monolayer MoSe₂, by the metal", "Clusters of 4 Ni atoms, by the substrate"], "slab": "It's one free-standing layer. Its cell has 48 atoms.", "method": "Plane-wave PAW DFT, with a dipole correction, a 2×2 k-mesh and 0.03 eV of Gaussian smearing, from which the energies are extrapolated to none. r²SCAN+rVV10 (cutoff 510 eV) chose the structures. PBEsol (420 eV) and rev-vdW-DF2 (420 eV) relaxed those again wherever they give a value, with no wider search. Each of these has its own lattice constant. HSE06+D3(BJ) (420 eV) gives single points on r²SCAN+rVV10's structures. In the DFT code each final energy had a search for lower electronic states with collinear spins, which doesn't try every magnetic order. There is no spin–orbit, zero-point or thermal term, and no vibrations were calculated. The free atom is in each method's lowest state, which needn't be the real atom's.", "search": "The learned potentials PET-MAD-S v1.6.0 and PET-OMat-S v1.0.0 (with D3) and a third one relaxed 490 random, grown and altered starts, and any that split or came within 4.3 Å of its periodic image was dropped. r²SCAN+rVV10 at 450 eV on a 1×1 k-mesh shifted off Γ began to relax 20 of their low structures, and went on with 7, of which 4 had the full settings. A potential also chose some of the relaxations' steps, but every structure here ends on DFT's own forces (at most 0.06 eV/Å, or 0.08 in the other relaxed methods).", "definitions": "A cluster is heaped if an atom sits on top of others, or stands over 1.2 Å above one and clearly further from the slab, so an upright one counts. Any other is called flat, and can be tilted, puckered or even three-dimensional. Either may be a saddle. One under which a bond of the slab has parted counts apart, as reacted. Reactions, alloying and defects weren't searched for. But for their difference, the energies are of the lower of flat and heaped, and a positive binding is a gain.", "known_errors": "This method missed our own marks against measurements. In r²SCAN+rVV10, dimers' binding on metals had a median error of 47% (0.09 eV; always guessing the measured median gives 34%), too strong in 6 of 14, with the right sign in 10 of 11 changes over 0.1 eV. Lone atoms' binding, nearly all on metals, had a median error of 26% (0.53 eV; always guessing the measured median gives 15%), too strong in 21 of 26, with the right sign in 48 of 62 changes over 0.1 eV. Whether the flat cluster of six is the lower gave the observed wetting in 50 of 59 pairs, and wrongly said 'wets' in 9 and 'does not wet' in 0, while guessing that metals alone are wetted gets 50. No nitride, silica or passivated face was among these. A search of twice the effort from another seed, on 25 random pairs of this sort, ended over 0.1 eV lower for 8 of 129 structures and as much higher for 1 (by at most 1.2 eV, or 11% of that one's binding against free atoms). It found 6 forms that the first hadn't, and missed 3. With a denser mesh (and a metal one layer thicker) or a wider sheet, the binding per atom of 12 clusters of four against free atoms moved by at most 0.09 eV (2%). Heaped less flat moved by at most 0.11 eV (10% of its mean size), but for one case whose new search missed the lowest heap, by 2.0 eV.", "doubts": ["Some of these results are doubtful; see the notes after them."], "energies_eV": {"heaped less flat, for the whole cluster (positive if flat is lower)": {"r²SCAN+rVV10": -0.5, "PBEsol": -0.31, "rev-vdW-DF2": -0.53, "HSE06+D3(BJ)": -0.87}, "binding per atom, against lone adatoms": {"r²SCAN+rVV10": 0.09, "PBEsol": 0.06, "rev-vdW-DF2": 0.1, "HSE06+D3(BJ)": 0.13}, "binding of the last atom, against a lone adatom": {"r²SCAN+rVV10": 0.24, "PBEsol": 0.12, "rev-vdW-DF2": 0.3}, "energy per atom over the bulk metal": {"r²SCAN+rVV10": 1.92, "PBEsol": 1.8, "rev-vdW-DF2": 1.76}, "binding per atom, against free atoms": {"r²SCAN+rVV10": 2.93, "PBEsol": 3.66, "rev-vdW-DF2": 3.11, "HSE06+D3(BJ)": 2.25}, "binding against two clusters, of 2 and 2 atoms": {"r²SCAN+rVV10": 0.6, "PBEsol": 0.39, "rev-vdW-DF2": 0.66, "HSE06+D3(BJ)": 1.23}}, "agreement_on_the_sign": {"heaped less flat, for the whole cluster (positive if flat is lower)": "all 4 methods agree", "binding per atom, against lone adatoms": "all 4 methods agree"}, "reacted_over_the_lowest_intact_in_r²SCAN+rVV10_eV": -1.92, "structures_in_r²SCAN+rVV10": {"surface_cell_ang": [[13.22, 0.0], [6.61, 11.44]], "flat": {"shape": "planar", "raised_atoms": 0, "distances_between_neighbours_ang": [2.34, 3.15, 3.15], "each_atom's_nearest_in_the_slab_ang": ["Se 2.17, Se 2.22, Se 2.23", "Se 2.13, Se 2.17, Se 2.17", "Se 2.17, Se 2.22, Se 2.23", "Se 2.15, Se 2.33, Se 2.33"], "heights_over_the_clean_slab's_highest_atom_but_H_ang": [1.02, 0.4, 1.02, 1.17], "largest_move_of_a_slab_atom_but_H_ang": 0.35, "bader_charge_e": 0.71, "atoms'_Hirshfeld_moments_muB": [0.0, 0.0, 0.0, 0.0], "moment_of_the_cell_muB": 0.0, "highest_filled_and_lowest_empty_level_on_the_mesh_from_the_vacuum_eV": [-4.81, -3.79], "binding_within_the_cluster_lifted_off_and_frozen_eV": 4.05, "binding_of_that_frozen_cluster_to_the_slab_eV": 7.17, "distance_to_its_periodic_image_ang": 8.2, "atoms_from_its_middle_ang": ["Ni 0.78 2.40 0.12", "Ni -2.58 -1.49 -0.50", "Ni 2.47 -0.52 0.12", "Ni -0.67 -0.39 0.27"], "nearest_slab_atoms_ang": ["Se -4.41 -2.55 -0.78", "Se 0.87 0.50 -0.94", "Se -0.69 -2.54 -0.63", "Se -2.55 0.67 -0.63", "Se 2.48 -2.51 -0.88", "Se -0.93 3.41 -0.88", "Se 4.19 0.49 -0.87", "Se 2.53 3.38 -0.87", "Mo 0.79 2.44 -2.58", "Mo 2.51 -0.53 -2.58", "Mo -4.20 -0.53 -2.50", "Mo -2.56 -3.37 -2.50", "Mo -0.88 -0.51 -2.47"]}, "heaped": {"shape": "three-dimensional", "raised_atoms": 1, "distances_between_neighbours_ang": [2.33, 2.33, 2.33, 3.1, 3.1, 3.1], "each_atom's_nearest_in_the_slab_ang": ["Se 2.22, Se 2.22, Se 2.32", "Se 2.22, Se 2.22, Se 2.32", "Se 2.22, Se 2.22, Se 2.32", "Se 3.29"], "heights_over_the_clean_slab's_highest_atom_but_H_ang": [1.11, 1.11, 1.11, 2.6], "largest_move_of_a_slab_atom_but_H_ang": 0.15, "bader_charge_e": 0.58, "atoms'_Hirshfeld_moments_muB": [-0.1, -0.1, -0.1, 0.8], "moment_of_the_cell_muB": 0.0, "highest_filled_and_lowest_empty_level_on_the_mesh_from_the_vacuum_eV": [-4.35, -4.08], "binding_within_the_cluster_lifted_off_and_frozen_eV": 6.0, "binding_of_that_frozen_cluster_to_the_slab_eV": 5.72, "distance_to_its_periodic_image_ang": 10.1, "atoms_from_its_middle_ang": ["Ni 1.55 0.89 -0.37", "Ni -1.55 0.90 -0.37", "Ni 0.00 -1.79 -0.37", "Ni 0.00 0.00 1.11"], "nearest_slab_atoms_ang": ["Se 0.00 2.05 -1.46", "Se 1.78 -1.03 -1.46", "Se -1.78 -1.03 -1.46", "Se -3.36 1.94 -1.39", "Se 0.00 -3.88 -1.39", "Se 3.36 1.94 -1.39", "Mo -1.67 0.97 -3.11", "Mo 0.00 -1.93 -3.11", "Mo 1.67 0.97 -3.11"]}, "reacted": {"shape": "three-dimensional", "distances_between_neighbours_ang": [2.31, 2.31, 2.31, 2.48, 2.48, 2.48], "each_atom's_nearest_in_the_slab_ang": ["Se 2.28, Se 2.40, Se 2.40", "Mo 2.34, Mo 2.34, Mo 2.35, Se 2.40", "Se 2.28, Se 2.41, Se 2.41", "Se 2.28, Se 2.41, Se 2.41"], "heights_over_the_clean_slab's_highest_atom_but_H_ang": [0.96, -0.85, 0.96, 0.96], "slab_bonds_parted": {"Mo–Se": 3}, "largest_move_of_a_slab_atom_but_H_ang": 2.74, "bader_charge_e": 0.73, "atoms'_Hirshfeld_moments_muB": [-0.6, 0.7, -0.6, -0.6], "moment_of_the_cell_muB": 0.0, "highest_filled_and_lowest_empty_level_on_the_mesh_from_the_vacuum_eV": [-5.27, -4.66], "distance_to_its_periodic_image_ang": 10.7, "atoms_from_its_middle_ang": ["Ni -1.24 -0.72 0.45", "Ni 0.00 0.00 -1.36", "Ni 0.00 1.43 0.45", "Ni 1.24 -0.72 0.45"], "nearest_slab_atoms_ang": ["Se 0.00 0.00 2.23", "Mo 0.00 2.14 -2.32", "Mo 1.85 -1.07 -2.32", "Mo -1.85 -1.07 -2.32", "Se 0.00 0.00 -3.76", "Se -3.31 0.01 -0.53", "Se -1.65 -2.87 -0.53", "Se 3.31 0.01 -0.53", "Se 1.65 -2.87 -0.53", "Se 1.66 2.86 -0.53", "Se -1.66 2.86 -0.53"]}}, "states_in_HSE06+D3(BJ)": {"flat": {"moment_of_the_cell_muB": 0.0, "highest_filled_and_lowest_empty_level_on_the_mesh_from_the_vacuum_eV": [-5.1, -3.53]}, "heaped": {"moment_of_the_cell_muB": 2.0, "highest_filled_and_lowest_empty_level_on_the_mesh_from_the_vacuum_eV": [-4.57, -3.51]}, "clean slab": {"band_edges_from_the_vacuum_on_a_3x3_mesh_through_Gamma_eV": [-5.72, -3.81]}, "D3's_part_of_heaped_less_flat_which_can_jump_with_coordination_eV": 0.29}, "lone_adatom": {"binding_against_the_free_atom_eV": {"r²SCAN+rVV10": 2.84, "PBEsol": 3.59, "rev-vdW-DF2": 3.01, "HSE06+D3(BJ)": 2.12}, "in_r²SCAN+rVV10": {"each_atom's_nearest_in_the_slab_ang": ["Se 2.21, Se 2.21, Se 2.21"], "heights_over_the_clean_slab's_highest_atom_but_H_ang": [0.96], "largest_move_of_a_slab_atom_but_H_ang": 0.13, "bader_charge_e": 0.25, "atoms'_Hirshfeld_moments_muB": [0.0], "moment_of_the_cell_muB": 0.0, "highest_filled_and_lowest_empty_level_on_the_mesh_from_the_vacuum_eV": [-5.26, -3.68]}}, "free_atom's_unpaired_electrons": {"r²SCAN+rVV10": 2.0, "PBEsol": 2.0, "rev-vdW-DF2": 2.0, "HSE06+D3(BJ)": 2.0}, "bulk_metal_cohesive_energy_eV": {"r²SCAN+rVV10": 4.85, "PBEsol": 5.46, "rev-vdW-DF2": 4.88}, "clean_slab_in_r²SCAN+rVV10": {"band_edges_from_the_vacuum_on_a_3x3_mesh_through_Gamma_eV": [-5.58, -4.01]}, "other_runs": "Those of the lone adatom, the clean slab and the other references are in this pair's record of two atoms, and each smaller cluster's in its own.", "notes_on_the_results": {"doubts": ["With 2, 3 and 4 Ni a reacted structure lies lower in r²SCAN+rVV10, so the intact ones that the energies use are only metastable.", "The program questioned the state or energy of the flat cluster in HSE06+D3(BJ) (dispersion_reference_change) and the free atom in rev-vdW-DF2 (unfinished_search)."]}, "run_times": ["relaxations with a learned potential, and not DFT, 5 runs (52 atoms): 1 to 18 s each on one shared H100.", "search for a cluster's structures on the learned potential PET-MAD-S v1.6.0 (52 atoms): 331 s on 8 vCPUs (AMD EPYC).", "search for a cluster's structures on the learned potential PET-OMat-S v1.0.0 (52 atoms): 308 s on 8 vCPUs (AMD EPYC).", "r²SCAN+rVV10 points of a first look at a cluster, in the DFT code, 11 runs (52 atoms): 134 to 448 s each on 8 vCPUs (AMD EPYC, AMD EPYC 9755, Intel Xeon).", "r²SCAN+rVV10 points of a first look at a cluster (first steps chosen on PET-MAD-S v1.6.0, corrected to them), in the DFT code, 5 runs (52 atoms): 173 to 414 s each on 8 vCPUs (AMD EPYC, AMD EPYC 9755, Intel Xeon).", "r²SCAN+rVV10 points of a first look at a cluster (first steps chosen on PET-OMat-S v1.0.0, corrected to them), in the DFT code, 4 runs (52 atoms): 148 to 376 s each on 8 vCPUs (AMD EPYC, AMD EPYC 9755).", "r²SCAN+rVV10 points that relax a cluster, in the DFT code, 2 runs (52 atoms): 153 to 527 s each on 8 vCPUs (AMD EPYC, Intel Xeon).", "r²SCAN+rVV10 points that relax a cluster (first steps chosen on PET-OMat-S v1.0.0, corrected to them), in the DFT code, 3 runs (52 atoms): 39 to 865 s each on 8 vCPUs (AMD EPYC).", "r²SCAN+rVV10 points that relax a cluster (first steps chosen on PET-MAD-S v1.6.0, corrected to them), in the DFT code, 2 runs (52 atoms): 205 to 285 s each on 8 vCPUs (AMD EPYC, Intel Xeon).", "r²SCAN+rVV10 points that relax a cluster, with the search for lower states (first steps chosen on PET-OMat-S v1.0.0, corrected to them), in the DFT code, 2 runs (52 atoms): 637 to 1,741 s each on 16 vCPUs (AMD EPYC, Intel Xeon).", "r²SCAN+rVV10 points that relax a cluster, with the search for lower states (first steps chosen on PET-MAD-S v1.6.0, corrected to them), in the DFT code (52 atoms): 1,010 s on 16 vCPUs (Intel Xeon).", "r²SCAN+rVV10 points that relax a cluster, with the search for lower states, in the DFT code (52 atoms): 520 s on 16 vCPUs (AMD EPYC).", "PBEsol points that relax a cluster, with the search for lower states (first steps chosen on PET-OMat-S v1.0.0, corrected to them), in the DFT code (52 atoms): 384 s on 16 vCPUs (Intel Xeon).", "rev-vdW-DF2 points that relax a cluster, with the search for lower states (first steps chosen on PET-OMat-S v1.0.0, corrected to them), in the DFT code (52 atoms): 249 s on 16 vCPUs (Intel Xeon).", "HSE06+D3(BJ) single point of a cluster on its slab, with the search for lower states, in the DFT code, 2 runs (52 atoms): 78 to 266 s each on one H100.", "r²SCAN+rVV10 single points of a cluster lifted off its slab, with the search for lower states, in the DFT code, 2 runs (4 atoms): 631 to 897 s each on 8 vCPUs (AMD EPYC, Intel Xeon).", "PBEsol points that relax a cluster, with the search for lower states (first steps chosen on PET-MAD-S v1.6.0, corrected to them), in the DFT code (52 atoms): 295 s on 16 vCPUs (Intel Xeon).", "rev-vdW-DF2 points that relax a cluster, with the search for lower states (first steps chosen on PET-MAD-S v1.6.0, corrected to them), in the DFT code (52 atoms): 468 s on 16 vCPUs (Intel Xeon)."]}